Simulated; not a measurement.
{"property": "nucleation of a metal on a surface: a small cluster, flat against heaped", "metal": "Mo", "atoms": 4, "substrate": "α-cristobalite SiO₂(101) with 2.4 OSiMe₃ and 2.4 OH per nm²", "series": ["Mo clusters on α-cristobalite SiO₂(101) with 2.4 OSiMe₃ and 2.4 OH per nm², by the number of atoms", "Clusters of 4 atoms on α-cristobalite SiO₂(101) with 2.4 OSiMe₃ and 2.4 OH per nm², by the metal", "Clusters of 4 Mo atoms, by the substrate"], "slab": "The slab was cut from the bulk crystal, with two sheets of tetrahedra. Its lowest layers are held at the bulk's places, and their cut bonds are capped with H. Its top was annealed with the learned potential PET-MAD-S 1.6, and r²SCAN+rVV10 then chose among several forms. SiMe₃ took the place of H in half of the silanols. Its cell has 160 atoms. The groups are crowded, and this is one of several ways to place them.", "method": "Plane-wave PAW DFT, with a dipole correction, a 2×2 k-mesh and 0.03 eV of Gaussian smearing, from which the energies are extrapolated to none. r²SCAN+rVV10 (cutoff 570 eV) chose the structures. PBEsol (510 eV) and rev-vdW-DF2 (510 eV) relaxed those again wherever they give a value, with no wider search. All are on r²SCAN+rVV10's lattice. HSE06+D3(BJ) (510 eV) gives single points on r²SCAN+rVV10's structures. In the DFT code each final energy had a search for lower electronic states with collinear spins, which doesn't try every magnetic order. There is no spin–orbit, zero-point or thermal term, and no vibrations were calculated. The free atom is in each method's lowest state, which needn't be the real atom's.", "search": "The learned potentials PET-MAD-S v1.6.0 and PET-OMat-S v1.0.0 (with D3) and a third one relaxed 558 random, grown and altered starts, some of them as deep as the lone adatom, and any that split or came within 4.3 Å of its periodic image was dropped. r²SCAN+rVV10 at 450 eV on a 1×1 k-mesh shifted off Γ began to relax 36 of their low structures, and went on with 11, of which 5 had the full settings. A potential also chose some of the relaxations' steps, but every structure here ends on DFT's own forces (at most 0.06 eV/Å, or 0.08 in the other relaxed methods).", "definitions": "A cluster is heaped if an atom sits on top of others, or stands over 1.2 Å above one and clearly further from the slab, so an upright one counts. Any other is called flat, and can be tilted, puckered or even three-dimensional. Either may be a saddle. One under which a bond of the slab has parted counts apart, as reacted. Reactions, alloying and defects weren't searched for. But for their difference, the energies are of the lower of flat and heaped, and a positive binding is a gain.", "known_errors": "This method missed our own marks against measurements. In r²SCAN+rVV10, dimers' binding on metals had a median error of 47% (0.09 eV; always guessing the measured median gives 34%), too strong in 6 of 14, with the right sign in 10 of 11 changes over 0.1 eV. Lone atoms' binding, nearly all on metals, had a median error of 26% (0.53 eV; always guessing the measured median gives 15%), too strong in 21 of 26, with the right sign in 48 of 62 changes over 0.1 eV. Whether the flat cluster of six is the lower gave the observed wetting in 50 of 59 pairs, and wrongly said 'wets' in 9 and 'does not wet' in 0, while guessing that metals alone are wetted gets 50. No nitride, silica or passivated face was among these. A search of twice the effort from another seed, on 25 random pairs of this sort, ended over 0.1 eV lower for 8 of 129 structures and as much higher for 1 (by at most 1.2 eV, or 11% of that one's binding against free atoms). It found 6 forms that the first hadn't, and missed 3. With a denser mesh (and a metal one layer thicker) or a wider sheet, the binding per atom of 12 clusters of four against free atoms moved by at most 0.09 eV (2%). Heaped less flat moved by at most 0.11 eV (10% of its mean size), but for one case whose new search missed the lowest heap, by 2.0 eV.", "doubts": ["Some of these results are doubtful; see the notes after them."], "note": "Its flat form's atoms differ in height by 1.9 Å, so that form isn't a level layer.", "energies_eV": {"heaped less flat, for the whole cluster (positive if flat is lower)": {"r²SCAN+rVV10": -0.56, "PBEsol": -0.12, "HSE06+D3(BJ)": -0.69}, "binding per atom, against lone adatoms": {"r²SCAN+rVV10": 1.98, "PBEsol": 3.26, "rev-vdW-DF2": 2.87, "HSE06+D3(BJ)": 1.67}, "binding of the last atom, against a lone adatom": {"r²SCAN+rVV10": 3.38, "PBEsol": 4.91, "rev-vdW-DF2": 4.29}, "energy per atom over the bulk metal": {"r²SCAN+rVV10": 3.57, "PBEsol": 3.61, "rev-vdW-DF2": 3.48}, "binding per atom, against free atoms": {"r²SCAN+rVV10": 2.41, "PBEsol": 3.51, "rev-vdW-DF2": 3.28, "HSE06+D3(BJ)": 2.3}, "binding against two clusters, of 2 and 2 atoms": {"r²SCAN+rVV10": 2.62, "PBEsol": 3.26, "rev-vdW-DF2": 2.62, "HSE06+D3(BJ)": 2.14}}, "agreement_on_the_sign": {"heaped less flat, for the whole cluster (positive if flat is lower)": "all 3 methods agree", "binding per atom, against lone adatoms": "all 4 methods agree"}, "changes_of_form": ["In rev-vdW-DF2 the flat cluster reacted with the surface.", "Of the flat structures that r²SCAN+rVV10 followed, 4 became heaped. So the one that is given may be barely stable, or a saddle."], "reacted_over_the_lowest_intact_in_r²SCAN+rVV10_eV": -2.67, "structures_in_r²SCAN+rVV10": {"surface_cell_ang": [[12.86, 0.0], [-2.05, 12.69]], "flat": {"shape": "planar", "raised_atoms": 0, "distances_between_neighbours_ang": [2.24, 2.25, 2.25, 2.3, 2.72], "each_atom's_nearest_in_the_slab_ang": ["H 2.23, H 2.50, C 2.57", "O 2.27, O 2.29, Si 2.50", "H 1.98, O 2.16", "O 2.27, H 2.34, H 2.38"], "heights_over_the_clean_slab's_highest_atom_but_H_ang": [-1.27, -3.12, -1.85, -2.56], "largest_move_of_a_slab_atom_but_H_ang": 1.17, "bader_charge_e": 1.0, "atoms'_Hirshfeld_moments_muB": [0.0, 0.0, 0.0, 0.0], "moment_of_the_cell_muB": 0.0, "highest_filled_and_lowest_empty_level_on_the_mesh_from_the_vacuum_eV": [-2.77, -1.51], "binding_within_the_cluster_lifted_off_and_frozen_eV": 7.44, "binding_of_that_frozen_cluster_to_the_slab_eV": 1.66, "distance_to_its_periodic_image_ang": 9.4, "atoms_from_its_middle_ang": ["Mo 0.01 -0.98 0.93", "Mo -0.04 1.01 -0.92", "Mo 1.75 0.32 0.35", "Mo -1.72 -0.35 -0.36"], "nearest_slab_atoms_ang": ["H 1.73 1.33 2.06", "O 2.99 -0.71 -1.09", "H 1.01 -2.90 0.42", "O -1.47 -1.69 -2.17", "O -0.83 3.07 -1.48", "O 0.01 1.38 -3.18", "H -3.42 1.26 -0.21", "H -3.56 0.00 1.11", "C 2.59 2.07 1.89", "H 3.52 1.57 1.59", "Si -0.34 -0.48 -2.91", "H 0.18 -3.24 2.00", "C 0.26 -3.54 0.95", "H 3.24 -1.55 -0.67", "H -0.71 -3.46 0.45", "C -3.84 1.02 0.79", "Si -1.05 2.57 -3.07", "H -1.53 3.54 -1.01", "H -0.16 3.13 1.14", "Si -2.79 -2.64 -2.16", "H -2.26 -2.63 2.32", "H -3.38 1.70 1.50", "O -3.03 -3.36 -0.72", "O 1.15 -1.25 -3.15"]}, "heaped": {"shape": "three-dimensional", "raised_atoms": 1, "distances_between_neighbours_ang": [2.09, 2.1, 2.62, 2.64, 2.68, 2.76], "each_atom's_nearest_in_the_slab_ang": ["H 2.10, H 2.24, C 2.63, C 2.97", "H 2.31, H 2.41, C 2.64", "H 2.32, O 2.32", "H 2.92, H 3.15, H 3.18, H 3.32"], "heights_over_the_clean_slab's_highest_atom_but_H_ang": [-1.2, -0.36, -1.77, 0.18], "largest_move_of_a_slab_atom_but_H_ang": 0.46, "bader_charge_e": 0.36, "atoms'_Hirshfeld_moments_muB": [-0.7, 0.8, -0.8, 0.8], "moment_of_the_cell_muB": 0.0, "highest_filled_and_lowest_empty_level_on_the_mesh_from_the_vacuum_eV": [-2.78, -1.75], "binding_within_the_cluster_lifted_off_and_frozen_eV": 7.47, "binding_of_that_frozen_cluster_to_the_slab_eV": 2.19, "distance_to_its_periodic_image_ang": 10.3, "atoms_from_its_middle_ang": ["Mo 0.17 -1.44 -0.42", "Mo -1.40 0.56 0.43", "Mo 0.04 1.12 -0.98", "Mo 1.18 -0.24 0.97"], "nearest_slab_atoms_ang": ["H 1.31 -3.19 -0.19", "H -1.43 -2.28 0.90", "H -3.30 1.26 -0.70", "H 0.84 3.00 0.12", "O -0.43 2.60 -2.71", "H -3.72 -0.08 0.45", "H 0.05 -3.79 -1.42", "C 1.10 -3.80 -1.11", "C -4.00 0.92 0.10", "H -3.95 1.63 0.94", "H 2.57 -0.66 -1.83", "H -1.04 3.32 -2.52", "H 3.37 1.68 0.75", "H 1.71 -3.41 -1.93", "C -1.72 -3.36 0.85", "H -0.83 -3.98 0.80", "O 0.36 0.51 -4.03", "C 1.29 3.99 -0.10", "O -0.64 -1.93 -3.54", "Si -0.43 1.89 -4.20"]}, "reacted": {"shape": "three-dimensional", "distances_between_neighbours_ang": [2.13, 2.29, 2.38, 2.45, 2.48, 2.63], "each_atom's_nearest_in_the_slab_ang": ["H 2.05, O 2.52", "H 2.05, H 2.27, O 2.31", "H 1.86, H 1.86, C 2.45", "O 2.08, C 2.27"], "heights_over_the_clean_slab's_highest_atom_but_H_ang": [-1.41, -1.72, 0.03, -2.09], "slab_bonds_parted": {"C–H": 1, "H–O": 1}, "largest_move_of_a_slab_atom_but_H_ang": 1.81, "bader_charge_e": 2.36, "atoms'_Hirshfeld_moments_muB": [0.0, 0.0, 0.0, 0.0], "moment_of_the_cell_muB": 0.0, "highest_filled_and_lowest_empty_level_on_the_mesh_from_the_vacuum_eV": [-3.26, -2.05], "distance_to_its_periodic_image_ang": 10.3, "atoms_from_its_middle_ang": ["Mo -1.35 0.61 -0.11", "Mo -0.39 -1.27 -0.42", "Mo 0.55 0.05 1.33", "Mo 1.19 0.60 -0.80"], "nearest_slab_atoms_ang": ["H 0.72 -1.80 1.22", "H -0.76 1.30 1.73", "O 1.12 -0.98 -2.14", "C 2.76 0.95 0.80", "H -1.42 -3.15 0.33", "H -0.64 -3.44 -1.31", "H 2.97 0.11 1.49", "O 1.10 2.98 -1.36", "H -1.36 3.05 0.43", "O -2.67 1.89 -1.84", "C -1.38 -3.79 -0.57", "H 2.78 1.87 1.40", "H -3.00 2.76 -1.56", "H 1.21 3.12 2.00", "H -2.36 -3.76 -1.04", "Si 4.39 1.11 -0.09", "O 1.27 1.98 -3.83", "O 4.48 0.02 -1.37"]}}, "states_in_HSE06+D3(BJ)": {"flat": {"moment_of_the_cell_muB": 0.0, "highest_filled_and_lowest_empty_level_on_the_mesh_from_the_vacuum_eV": [-2.98, -1.14]}, "heaped": {"moment_of_the_cell_muB": 0.0, "highest_filled_and_lowest_empty_level_on_the_mesh_from_the_vacuum_eV": [-3.05, -1.47]}, "clean slab": {"band_edges_from_the_vacuum_on_a_2x2_mesh_through_Gamma_eV": [-7.51, -0.78]}, "D3's_part_of_heaped_less_flat_which_can_jump_with_coordination_eV": 0.51}, "lone_adatom": {"binding_against_the_free_atom_eV": {"r²SCAN+rVV10": 0.44, "PBEsol": 0.25, "rev-vdW-DF2": 0.41, "HSE06+D3(BJ)": 0.63}, "in_r²SCAN+rVV10": {"each_atom's_nearest_in_the_slab_ang": ["H 2.77, O 2.79, H 3.12"], "heights_over_the_clean_slab's_highest_atom_but_H_ang": [-1.48], "largest_move_of_a_slab_atom_but_H_ang": 0.12, "bader_charge_e": 0.15, "atoms'_Hirshfeld_moments_muB": [5.4], "moment_of_the_cell_muB": 6.0, "highest_filled_and_lowest_empty_level_on_the_mesh_from_the_vacuum_eV": [-3.8, -1.4]}}, "free_atom's_unpaired_electrons": {"r²SCAN+rVV10": 6.0, "PBEsol": 6.0, "rev-vdW-DF2": 6.0, "HSE06+D3(BJ)": 6.0}, "bulk_metal_cohesive_energy_eV": {"r²SCAN+rVV10": 5.99, "PBEsol": 7.12, "rev-vdW-DF2": 6.76}, "clean_slab_in_r²SCAN+rVV10": {"band_edges_from_the_vacuum_on_a_2x2_mesh_through_Gamma_eV": [-6.86, -0.93]}, "other_runs": "Those of the lone adatom, the clean slab and the other references are in this pair's record of two atoms, and each smaller cluster's in its own.", "notes_on_the_results": {"doubts": ["The lone adatom lies 1.5 Å below the slab's highest atom but H, and so in the surface or a hollow of it.", "Under the flat cluster of 3, a slab atom over 4.5 Å away moved by 0.5 Å, so its energy may include a change of the surface itself.", "An atom of the flat cluster of 3 lies 1.9 Å below the slab's highest atom but H, and so in the surface or a hollow of it.", "Under the heaped cluster of 3, a slab atom over 4.5 Å away moved by 0.8 Å, so its energy may include a change of the surface itself.", "An atom of the heaped cluster of 3 lies 2.3 Å below the slab's highest atom but H, and so in the surface or a hollow of it.", "Under the flat cluster, a slab atom over 4.5 Å away moved by 1.0 Å, so its energy may include a change of the surface itself.", "An atom of the flat cluster lies 3.1 Å below the slab's highest atom but H, and so in the surface or a hollow of it.", "Under the heaped cluster, a slab atom over 4.5 Å away moved by 0.5 Å, so its energy may include a change of the surface itself.", "An atom of the heaped cluster lies 1.8 Å below the slab's highest atom but H, and so in the surface or a hollow of it.", "The flat cluster lies down in the surface or beneath it, and the heaped one higher, so heaped less flat compares two places, and isn't a preference of shape.", "With 2, 3 and 4 Mo a reacted structure lies lower in r²SCAN+rVV10, so the intact ones that the energies use are only metastable.", "The program questioned the state or energy of the flat cluster of 3 in rev-vdW-DF2 (reoriented_spins), the heaped cluster of 3 in PBEsol (reoriented_spins), the heaped cluster of 3 in rev-vdW-DF2 (reoriented_spins) and the flat cluster in HSE06+D3(BJ) (dispersion_reference_change)."]}, "run_times": ["relaxations with a learned potential, and not DFT, 4 runs (164 atoms): 1 to 25 s each on one shared H100.", "search for a cluster's structures on the learned potential PET-MAD-S v1.6.0 (164 atoms): 2,031 s on 8 vCPUs (AMD EPYC).", "search for a cluster's structures on the learned potential PET-OMat-S v1.0.0 (164 atoms): 1,697 s on 8 vCPUs (AMD EPYC).", "r²SCAN+rVV10 points of a first look at a cluster (first steps chosen on PET-MAD-S v1.6.0, corrected to them), in the DFT code, 10 runs (164 atoms): 335 to 1,082 s each on 8 vCPUs (AMD EPYC, Intel Xeon).", "r²SCAN+rVV10 points of a first look at a cluster, in the DFT code, 6 runs (164 atoms): 390 to 607 s each on 8 vCPUs (AMD EPYC).", "r²SCAN+rVV10 points of a first look at a cluster (first steps chosen on PET-OMat-S v1.0.0, corrected to them), in the DFT code, 11 runs (164 atoms): 300 to 917 s each on 8 vCPUs (AMD EPYC, Intel Xeon).", "r²SCAN+rVV10 points that relax a cluster (first steps chosen on PET-MAD-S v1.6.0, corrected to them), in the DFT code, 5 runs (164 atoms): 1,662 to 4,193 s each on 8 vCPUs (AMD EPYC, Intel Xeon).", "r²SCAN+rVV10 points that relax a cluster, in the DFT code, 5 runs (164 atoms): 119 to 607 s each on 8 vCPUs (AMD EPYC).", "r²SCAN+rVV10 points that relax a cluster, with the search for lower states (first steps chosen on PET-MAD-S v1.6.0, corrected to them), in the DFT code (164 atoms): 1,427 s on 16 vCPUs (Intel Xeon).", "r²SCAN+rVV10 points that relax a cluster, with the search for lower states, in the DFT code, 3 runs (164 atoms): 773 to 1,582 s each on 16 vCPUs (AMD EPYC, Intel Xeon).", "search for a cluster's structures at the lone adatom's depth, on the learned potential PET-MAD-S v1.6.0, 2 runs (164 atoms): 474 to 594 s each on 16 vCPUs (AMD EPYC).", "search for a cluster's structures at the lone adatom's depth, on the learned potential PET-OMat-S v1.0.0, 2 runs (164 atoms): 445 to 514 s each on 16 vCPUs (AMD EPYC, Intel Xeon).", "r²SCAN+rVV10 points of a first look at a cluster (first steps chosen on PET-MAD-S v1.6.0, corrected to them), in the DFT code, 5 runs (164 atoms): 35 to 67 s each on one H100.", "r²SCAN+rVV10 points of a first look at a cluster (first steps chosen on PET-OMat-S v1.0.0, corrected to them), in the DFT code, 4 runs (164 atoms): 25 to 33 s each on one H100.", "r²SCAN+rVV10 points that relax a cluster (first steps chosen on PET-MAD-S v1.6.0, corrected to them), in the DFT code (164 atoms): 78 s on one H100.", "r²SCAN+rVV10 points that relax a cluster, with the search for lower states (first steps chosen on PET-MAD-S v1.6.0, corrected to them), in the DFT code (164 atoms): 54 s on one H100.", "PBEsol points that relax a cluster, with the search for lower states (first steps chosen on PET-MAD-S v1.6.0, corrected to them), in the DFT code (164 atoms): 326 s on 16 vCPUs (AMD EPYC).", "rev-vdW-DF2 points that relax a cluster, with the search for lower states (first steps chosen on PET-MAD-S v1.6.0, corrected to them), in the DFT code (164 atoms): 1,394 s on 16 vCPUs (Intel Xeon).", "HSE06+D3(BJ) single point of a cluster on its slab, with the search for lower states, in the DFT code, 2 runs (164 atoms): 4,648 to 4,778 s each on 32 vCPUs (AMD EPYC, AMD EPYC 9755).", "r²SCAN+rVV10 single points of a cluster lifted off its slab, with the search for lower states, in the DFT code, 2 runs (4 atoms): 245 to 1,831 s each on 8 vCPUs (Intel Xeon).", "PBEsol points that relax a cluster, with the search for lower states, in the DFT code (164 atoms): 629 s on 16 vCPUs (AMD EPYC).", "rev-vdW-DF2 points that relax a cluster, with the search for lower states, in the DFT code (164 atoms): 729 s on 16 vCPUs (AMD EPYC)."]}